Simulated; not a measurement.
{"series": "Adsorption of AlMe2Cl on GaN(0001)", "what_changes": "how the surface is ended", "about": "These values are gathered from the members' own records, and the series may have further members that aren't given here. A pair of members is compared in the methods that have both. The methods disagree on it if two put it in opposite orders, each by more than any stated margin, and it's otherwise too close to tell if one is within that margin. Signs are counted likewise. A percentage is null where the mean size is within the margin. Agreement between methods doesn't show that they're right.", "quantities": [{"quantity": "adsorption energy, in eV", "methods_and_checks": ["Plane-wave PAW DFT, with one adsorbate in a periodic slab's cell. A learned potential proposed the poses, r²SCAN+rVV10 relaxed the best, and the other functionals took its lowest structure, which they relaxed again on metals and left as it was elsewhere, so another form may be lower in them. Each value is for the lowest structure found in which the adsorbate stays whole, counted from the clean slab and the free adsorbate, and is negative for binding. A member that reacted in every start, or in effect in its lowest structure, is missing. Reactions weren't searched for and no barrier was calculated, so a member with no remark on a lower product may be only metastable too. Members can also differ in their cell, as each one's coverage shows, and unlike surfaces in their slab's thickness and in how fully they're ended."], "members": [{"member": "GaN(0001), with three Cl for every four top Ga atoms", "note": "1.0 per nm²; C bonded to the surface's Ga at 2.00 Å, with 2 Ga–Cl bonds of the slab opened; counted from the monomer, though its vapour can be largely dimers; the search also met a lower product of a reaction, at -0.90 eV in r²SCAN+rVV10; its class is unchecked against measurements", "r²SCAN+rVV10": -0.72, "rev-vdW-DF2": -0.42, "RPBE-D3": -0.49, "HSE06-D3": -0.89, "ωB97M-V": -0.81}, {"member": "GaN(0001), with three F for every four top Ga atoms", "note": "1.0 per nm²; Al bonded to the surface's F at 1.74 Å, with 7 Ga–F bonds of the slab opened; counted from the monomer, though its vapour can be largely dimers; the search also met a lower product of a reaction, at -4.03 eV in r²SCAN+rVV10; its class is unchecked against measurements", "r²SCAN+rVV10": -3.27, "rev-vdW-DF2": -2.76, "RPBE-D3": -2.74, "HSE06-D3": -3.45, "ωB97M-V": -3.18}, {"member": "GaN(0001), with H on three in four of the top Ga atoms", "note": "1.0 per nm²; Cl bonded to the surface's Ga at 2.40 Å; counted from the monomer, though its vapour can be largely dimers; its class is unchecked against measurements", "r²SCAN+rVV10": -1.94, "rev-vdW-DF2": -1.55, "RPBE-D3": -1.47, "HSE06-D3": -2.08, "ωB97M-V": -1.91}, {"member": "GaN(0001), with NH₂ on three in four of the top Ga atoms and NH₃ on the rest", "note": "1.0 per nm²; Al bonded to the surface's N at 2.03 Å, hydrogen-bonded; counted from the monomer, though its vapour can be largely dimers; its class is unchecked against measurements", "r²SCAN+rVV10": -1.4, "rev-vdW-DF2": -1.15, "RPBE-D3": -1.24, "HSE06-D3": -1.46, "ωB97M-V": -1.38}, {"member": "GaN(0001), with OH on three in four of the top Ga atoms and H₂O on the rest", "note": "1.0 per nm²; Al bonded to the surface's O at 1.87 Å, hydrogen-bonded; counted from a metastable form of the clean slab; counted from the monomer, though its vapour can be largely dimers; its class is unchecked against measurements", "r²SCAN+rVV10": -1.75, "rev-vdW-DF2": -1.49, "RPBE-D3": -1.34, "HSE06-D3": -1.8, "ωB97M-V": -1.67}], "agreement": {"margin": 0.05, "all methods": {"on_each_member's_sign": {"agree": 5, "disagree": 0}, "on_each_pair's_order": {"agree": 10, "disagree": 0}}, "rev-vdW-DF2 against r²SCAN+rVV10": {"on_each_member's_sign": {"agree": 5, "disagree": 0}, "on_each_pair's_order": {"agree": 10, "disagree": 0}, "mean_difference": 0.342, "mean_absolute_difference_as_percent_of_the_mean_size": 18.8, "mean_absolute_difference_in_changes_between_members_as_percent_of_their_mean_size": 11.5}, "RPBE-D3 against r²SCAN+rVV10": {"on_each_member's_sign": {"agree": 5, "disagree": 0}, "on_each_pair's_order": {"agree": 10, "disagree": 0}, "mean_difference": 0.36, "mean_absolute_difference_as_percent_of_the_mean_size": 19.8, "mean_absolute_difference_in_changes_between_members_as_percent_of_their_mean_size": 17.4}, "HSE06-D3 against r²SCAN+rVV10": {"on_each_member's_sign": {"agree": 5, "disagree": 0}, "on_each_pair's_order": {"agree": 10, "disagree": 0}, "mean_difference": -0.12, "mean_absolute_difference_as_percent_of_the_mean_size": 6.6, "mean_absolute_difference_in_changes_between_members_as_percent_of_their_mean_size": 6.6}, "ωB97M-V against r²SCAN+rVV10": {"on_each_member's_sign": {"agree": 5, "disagree": 0}, "on_each_pair's_order": {"agree": 10, "disagree": 0}, "mean_difference": 0.026, "mean_absolute_difference_as_percent_of_the_mean_size": 3.4, "mean_absolute_difference_in_changes_between_members_as_percent_of_their_mean_size": 7.4}}}]}